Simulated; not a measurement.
{"series": "Au clusters on bare tetragonal W₂N(001), of the β-Mo₂N type", "what_changes": "the number of atoms", "about": "These values are gathered from the members' own records, and the series may have further members that aren't given here. A pair of members is compared in the methods that have both. The methods disagree on it if two put it in opposite orders, each by more than any stated margin, and it's otherwise too close to tell if one is within that margin. Signs are counted likewise. A percentage is null where the mean size is within the margin. Agreement between methods doesn't show that they're right.", "quantities": [{"quantity": "binding of the last atom, against a lone adatom, in eV", "methods_and_checks": ["Slab DFT in our DFT code, on the lowest flat and heaped clusters that a search with learned potentials and DFT found. Each semilocal method relaxed those, and any hybrid's or VASP's values are single points. A positive binding is a gain. One that breaks or much stretches a bond of the slab counts as reacted, and is used only where no other was found, or where most clusters react. A cluster is heaped if an atom sits on top of others, or stands over 1.2 Å above one and clearly further from the slab, so an upright one counts. Any other is called flat, and can be tilted, puckered or even three-dimensional. Either may be a saddle. This method missed our own marks against measurements. In r²SCAN+rVV10, dimers' binding on metals had a median error of 47% (0.09 eV; always guessing the measured median gives 34%), too strong in 6 of 14, with the right sign in 10 of 11 changes over 0.1 eV. Lone atoms' binding, nearly all on metals, had a median error of 26% (0.53 eV; always guessing the measured median gives 15%), too strong in 21 of 26, with the right sign in 48 of 62 changes over 0.1 eV. Whether the flat cluster of six is the lower gave the observed wetting in 50 of 59 pairs, and wrongly said 'wets' in 9 and 'does not wet' in 0, while guessing that metals alone are wetted gets 50. No nitride, silica or passivated face was among these. The search can miss a form's lowest cluster, and the slab, its mesh or a sheet's cell can be too small. A search of twice the effort from another seed, on 25 random pairs whose surface mostly stays intact, ended over 0.1 eV lower for 8 of 129 structures and as much higher for 1 (by at most 1.2 eV, or 11% of that one's binding against free atoms). It found 6 forms that the first hadn't, and missed 3. With a denser mesh (and a metal one layer thicker) or a wider sheet, the binding per atom of 12 clusters of four against free atoms moved by at most 0.09 eV (2%). Heaped less flat moved by at most 0.11 eV (10% of its mean size), but for one case whose new search missed the lowest heap, by 2.0 eV."], "members": [{"member": "2 atoms", "note": "Its own record lists doubts.", "PBEsol": -1.27, "r²SCAN+rVV10": -1.04, "RPBE": -1.04}, {"member": "3 atoms", "note": "Its flat form's atoms differ in height by 1.1 Å, so that form isn't a level layer. Its own record lists doubts.", "PBEsol": 0.69, "r²SCAN+rVV10": 0.53, "RPBE": 0.42}, {"member": "4 atoms", "note": "Its own record lists doubts.", "PBEsol": 0.13, "r²SCAN+rVV10": 0.33}, {"member": "5 atoms", "note": "Its own record lists doubts.", "PBEsol": 0.39, "r²SCAN+rVV10": 0.31}, {"member": "6 atoms", "note": "Its flat form's atoms differ in height by 1.0 Å, so that form isn't a level layer. Its own record lists doubts.", "PBEsol": -0.52, "r²SCAN+rVV10": -0.46, "RPBE": -0.57}], "agreement": {"margin": 0.05, "all methods": {"on_each_member's_sign": {"agree": 5, "disagree": 0}, "on_each_pair's_order": {"agree": 9, "disagree": 0, "too_close_to_tell": 1}}, "r²SCAN+rVV10 against PBEsol": {"on_each_member's_sign": {"agree": 5, "disagree": 0}, "on_each_pair's_order": {"agree": 9, "disagree": 0, "too_close_to_tell": 1}, "mean_difference": 0.05, "mean_absolute_difference_as_percent_of_the_mean_size": 24.3, "mean_absolute_difference_in_changes_between_members_as_percent_of_their_mean_size": 21.9}, "RPBE against PBEsol": {"on_each_member's_sign": {"agree": 3, "disagree": 0}, "on_each_pair's_order": {"agree": 3, "disagree": 0}, "mean_difference": -0.03, "mean_absolute_difference_as_percent_of_the_mean_size": 22.2, "mean_absolute_difference_in_changes_between_members_as_percent_of_their_mean_size": 25.5}}}, {"quantity": "energy per atom over the bulk metal, in eV", "methods_and_checks": ["Slab DFT in our DFT code, on the lowest flat and heaped clusters that a search with learned potentials and DFT found. Each semilocal method relaxed those, and any hybrid's or VASP's values are single points. A positive binding is a gain. One that breaks or much stretches a bond of the slab counts as reacted, and is used only where no other was found, or where most clusters react. A cluster is heaped if an atom sits on top of others, or stands over 1.2 Å above one and clearly further from the slab, so an upright one counts. Any other is called flat, and can be tilted, puckered or even three-dimensional. Either may be a saddle. This method missed our own marks against measurements. In r²SCAN+rVV10, dimers' binding on metals had a median error of 47% (0.09 eV; always guessing the measured median gives 34%), too strong in 6 of 14, with the right sign in 10 of 11 changes over 0.1 eV. Lone atoms' binding, nearly all on metals, had a median error of 26% (0.53 eV; always guessing the measured median gives 15%), too strong in 21 of 26, with the right sign in 48 of 62 changes over 0.1 eV. Whether the flat cluster of six is the lower gave the observed wetting in 50 of 59 pairs, and wrongly said 'wets' in 9 and 'does not wet' in 0, while guessing that metals alone are wetted gets 50. No nitride, silica or passivated face was among these. The search can miss a form's lowest cluster, and the slab, its mesh or a sheet's cell can be too small. A search of twice the effort from another seed, on 25 random pairs whose surface mostly stays intact, ended over 0.1 eV lower for 8 of 129 structures and as much higher for 1 (by at most 1.2 eV, or 11% of that one's binding against free atoms). It found 6 forms that the first hadn't, and missed 3. With a denser mesh (and a metal one layer thicker) or a wider sheet, the binding per atom of 12 clusters of four against free atoms moved by at most 0.09 eV (2%). Heaped less flat moved by at most 0.11 eV (10% of its mean size), but for one case whose new search missed the lowest heap, by 2.0 eV."], "members": [{"member": "2 atoms", "note": "Its own record lists doubts.", "PBEsol": 0.17, "r²SCAN+rVV10": 0.11, "RPBE": -0.13}, {"member": "3 atoms", "note": "Its flat form's atoms differ in height by 1.1 Å, so that form isn't a level layer. Its own record lists doubts.", "PBEsol": -0.27, "r²SCAN+rVV10": -0.24, "RPBE": -0.44}, {"member": "4 atoms", "note": "Its own record lists doubts.", "PBEsol": -0.35, "r²SCAN+rVV10": -0.36}, {"member": "5 atoms", "note": "Its own record lists doubts.", "PBEsol": -0.45, "r²SCAN+rVV10": -0.43, "RPBE": -0.57}, {"member": "6 atoms", "note": "Its flat form's atoms differ in height by 1.0 Å, so that form isn't a level layer. Its own record lists doubts.", "PBEsol": -0.37, "r²SCAN+rVV10": -0.35, "RPBE": -0.48}], "agreement": {"margin": 0.04, "all methods": {"on_each_member's_sign": {"agree": 4, "disagree": 1}, "on_each_pair's_order": {"agree": 8, "disagree": 0, "too_close_to_tell": 2}}, "r²SCAN+rVV10 against PBEsol": {"on_each_member's_sign": {"agree": 5, "disagree": 0}, "on_each_pair's_order": {"agree": 9, "disagree": 0, "too_close_to_tell": 1}, "mean_difference": 0.0, "mean_absolute_difference_as_percent_of_the_mean_size": 8.7, "mean_absolute_difference_in_changes_between_members_as_percent_of_their_mean_size": 15.7}, "RPBE against PBEsol": {"on_each_member's_sign": {"agree": 3, "disagree": 1}, "on_each_pair's_order": {"agree": 5, "disagree": 0, "too_close_to_tell": 1}, "mean_difference": -0.175, "mean_absolute_difference_as_percent_of_the_mean_size": 55.6, "mean_absolute_difference_in_changes_between_members_as_percent_of_their_mean_size": 31.6}}}, {"quantity": "heaped less flat, for the whole cluster (positive if flat is lower), in eV", "methods_and_checks": ["Slab DFT in our DFT code, on the lowest flat and heaped clusters that a search with learned potentials and DFT found. Each semilocal method relaxed those, and any hybrid's or VASP's values are single points. A positive binding is a gain. One that breaks or much stretches a bond of the slab counts as reacted, and is used only where no other was found, or where most clusters react. A cluster is heaped if an atom sits on top of others, or stands over 1.2 Å above one and clearly further from the slab, so an upright one counts. Any other is called flat, and can be tilted, puckered or even three-dimensional. Either may be a saddle. This method missed our own marks against measurements. In r²SCAN+rVV10, dimers' binding on metals had a median error of 47% (0.09 eV; always guessing the measured median gives 34%), too strong in 6 of 14, with the right sign in 10 of 11 changes over 0.1 eV. Lone atoms' binding, nearly all on metals, had a median error of 26% (0.53 eV; always guessing the measured median gives 15%), too strong in 21 of 26, with the right sign in 48 of 62 changes over 0.1 eV. Whether the flat cluster of six is the lower gave the observed wetting in 50 of 59 pairs, and wrongly said 'wets' in 9 and 'does not wet' in 0, while guessing that metals alone are wetted gets 50. No nitride, silica or passivated face was among these. The search can miss a form's lowest cluster, and the slab, its mesh or a sheet's cell can be too small. A search of twice the effort from another seed, on 25 random pairs whose surface mostly stays intact, ended over 0.1 eV lower for 8 of 129 structures and as much higher for 1 (by at most 1.2 eV, or 11% of that one's binding against free atoms). It found 6 forms that the first hadn't, and missed 3. With a denser mesh (and a metal one layer thicker) or a wider sheet, the binding per atom of 12 clusters of four against free atoms moved by at most 0.09 eV (2%). Heaped less flat moved by at most 0.11 eV (10% of its mean size), but for one case whose new search missed the lowest heap, by 2.0 eV."], "members": [{"member": "4 atoms", "note": "Its own record lists doubts.", "PBEsol": 1.74, "r²SCAN+rVV10": 1.96}, {"member": "5 atoms", "note": "Its own record lists doubts.", "PBEsol": 2.23, "r²SCAN+rVV10": 2.26, "RPBE": 1.29}, {"member": "6 atoms", "note": "Its flat form's atoms differ in height by 1.0 Å, so that form isn't a level layer. Its own record lists doubts.", "PBEsol": 1.71, "r²SCAN+rVV10": 1.73, "RPBE": 1.22}], "agreement": {"margin": 0.05, "all methods": {"on_each_member's_sign": {"agree": 3, "disagree": 0}, "on_each_pair's_order": {"agree": 2, "disagree": 0, "too_close_to_tell": 1}}, "r²SCAN+rVV10 against PBEsol": {"on_each_member's_sign": {"agree": 3, "disagree": 0}, "on_each_pair's_order": {"agree": 2, "disagree": 0, "too_close_to_tell": 1}, "mean_difference": 0.09, "mean_absolute_difference_as_percent_of_the_mean_size": 4.8, "mean_absolute_difference_in_changes_between_members_as_percent_of_their_mean_size": 38.5}, "RPBE against PBEsol": {"on_each_member's_sign": {"agree": 2, "disagree": 0}, "on_each_pair's_order": {"agree": 1, "disagree": 0}, "mean_difference": -0.715, "mean_absolute_difference_as_percent_of_the_mean_size": 36.3, "mean_absolute_difference_in_changes_between_members_as_percent_of_their_mean_size": 86.5}}}]}